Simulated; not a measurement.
{"formula": "Fr2HF", "space_group": "I4_1/amd", "property": "relaxed structure and formation energy", "method": {"name": "r²SCAN+rVV10", "program": "dft", "known_error": "On compounds with a large volume per atom in our tests, it missed measured formation enthalpies by 0.06 eV per atom and volumes by 1.7% on average."}, "notes": ["A learned potential took the relaxation's first steps, and DFT finished it. No distortion of lower symmetry was looked for, except any that an order of spins or orbitals brings, so the crystal may be unstable against one.", "The values with spin–orbit coupling rest on a further run, with no atom moved. All the others leave it out.", "The hull is built from a list of measured and predicted phases of these elements, in the same method. Most of those were relaxed by a learned potential and then loosely by DFT, which in a few left the potential's cell as it was.", "The formation energy leaves out zero-point energy, which matters with so much hydrogen.", "The formation energy is relative to bcc Fr (a calculated form, as the solid has never been made), H₂ molecules and F₂ molecules.", "Our list of phases has no other structure of this formula, so none was compared.", "Nearly all the compounds of Fr from which the hull is built are copies of like elements' compounds, so a missing competing phase is likelier than usual.", "Francium has no stable isotope, so this crystal is radioactive.", "The gap in r²SCAN+rVV10 is typically 20 to 30% too narrow, by our tests."], "structure": {"origin_choice": 2, "cell": {"a": 6.214, "c": 12.467}, "sites": [["Fr", "8e", 0, 0.25, 0.1325], ["H", "4a", 0, 0.75, 0.125], ["F", "4b", 0, 0.25, 0.375]], "relaxed_in": "r²SCAN+rVV10", "before_relaxation": {"source": "a guess, made by putting other elements into another crystal's structure, with its cell estimated from like compounds, by learned potentials and a fit to DFT's volumes", "space_group": "I4_1/amd", "origin_choice": 2, "cell": {"a": 6.299, "c": 12.614}, "sites": [["Fr", "8e", 0, 0.25, 0.1331], ["H", "4a", 0, 0.75, 0.125], ["F", "4b", 0, 0.25, 0.375]]}}, "values": {"formation_energy_eV_per_atom": -1.525, "energy_above_hull_meV_per_atom": 3, "band_gap_eV": 2.9, "gap_is_direct": false, "least_direct_gap_eV": 2.92, "density_g_per_cm3": 6.43, "volume_Å3_per_atom": 30.08, "magnetic_order": "none", "formation_energy_with_spin_orbit_eV_per_atom": -1.529, "band_gap_with_spin_orbit_eV": 2.88, "least_direct_gap_with_spin_orbit_eV": 2.91, "dimensions_of_bonding": 3, "is_polar": false, "nearest_neighbours_Å": {"Fr–F": 3.02, "Fr–H": 3.11}, "neighbours": {"Fr": "3 F (1 at 3.02 and 2 at 3.11 Å) and 3 H (2 at 3.11 and 1 at 3.21 Å) [FrF₃H₃ octahedron]", "H": "6 Fr (4 at 3.11 and 2 at 3.21 Å)", "F": "6 Fr (2 at 3.02 and 4 at 3.11 Å)"}, "lowest_mixture_of_other_formulas": [{"formula": "FrF", "space_group": "Fm-3m", "share_of_atoms": 0.5, "formation_energy_eV_per_atom": -2.829, "structure_is_by_analogy": true}, {"formula": "FrH", "space_group": "Fm-3m", "share_of_atoms": 0.5, "formation_energy_eV_per_atom": -0.226, "structure_is_by_analogy": true}], "energy_above_that_mixture_meV_per_atom": 3}, "notes_on_the_results": {"notes": ["The relaxed crystal is itself among the listed phases, one built by analogy with a form of Cs₂HF.", "No moments survive from a start with parallel spins.", "The band gap is indirect, from the zone-boundary point k = (0.5, 0.5, 0.5) to the zone-boundary point k = (0.5, 0.5, 0). At their nearest, the two edges' k-points lie 0.25 Å⁻¹ apart. The least direct gap lies at the zone-boundary point k = (0.5, 0.5, 0). Here k is in the reciprocal axes of the conventional cell."]}, "run_times": {"relaxation_and_ground_state": ["The learned potential PET-MAD, first guess at the structure, which DFT may not use (8 atoms): 11 s on 4 vCPUs (AMD EPYC).", "r²SCAN+rVV10 single point, 3 runs (8 atoms): from 29 s (32 k-points) to 49 s (36 k-points, spin-polarised) on 4 vCPUs (Intel Xeon), summing to 1.9 min.", "r²SCAN+rVV10 relaxation (8 atoms, 36 k-points, 5 steps): 1.8 min on 4 vCPUs (Intel Xeon).", "r²SCAN+rVV10 single point with band energies, 3 runs (8 atoms, 36 k-points): from 36 s (bands at 25 k-points) to 46 s (bands at 49 k-points) on 4 vCPUs (Intel Xeon), summing to 2.0 min.", "r²SCAN+rVV10+SOC single point with band energies (8 atoms, 32 k-points, bands at 11 k-points): 40 s on 16 vCPUs (Intel Xeon).", "Together these used 34 vCPU-minutes."]}}